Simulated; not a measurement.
{"formula": "SrCaBi4", "space_group": "Pm", "property": "orbital make-up of the electronic states", "method": {"name": "r²SCAN+rVV10, with Löwdin's projections of the states", "program": "our DFT code", "known_error": "In our tests on 61 crystals, our DFT code and VASP agreed within 0.05 eV on a centre and 1 point on a share nine times in ten, but another choice of orbitals often changes a share by 10 to 60% of itself, and typically moves a centre by 0.1 eV, or by 0.3 for an early metal's d and 0.7 for a metal's p."}, "notes": ["Our DFT code projects the states on free atoms' orbitals, made orthogonal by Löwdin's method, and our own script averages over energy, so counts and shares are approximate.", "A shell's centre is the mean energy of the middle 80% of its filled states, over all its element's atoms, and its marks are the means around their 10% and 90% points. Its count includes its share of the bonds, so a formally empty shell has one too.", "Energies are from the Fermi level, and states are counted down to −17 eV. A shell may have gaps between its marks, so its centre is a mean and needn't be a level. Weight in a distant band can pull a mark far out, and the centre too.", "Densities of states are of both spins, and are converged to about 5%, except beside narrow peaks and in dips. Those at the Fermi level are averaged over about 0.1 eV, so beside a steep edge they take in its tail.", "The rest of the states lies in shells that aren't named, such as most elements' outer s, or in no orbital, as between the atoms. Most metals' empty p shells aren't projected on, so their neighbours' counts and shares take in part of that weight.", "The empty d shells of Sr and Ca are projected on for the shares, and not for the counts.", "The d shells of Sr and Ca are wide enough to take in part of the neighbours' states, so their weight at the Fermi level can be too high.", "These states are calculated without spin–orbit coupling, which would split Bi 6p.", "The remaining notes are on the crystal's structure and ground state.", "The crystal's structure is within 0.1 Å of space group Amm2."], "values": {"filled_shells": {"Bi 6s": {"electrons_per_atom": 1.9, "centre_eV": -10.83, "lower_mark_eV": -12.3, "upper_mark_eV": -7.3}, "Bi 6p": {"electrons_per_atom": 3.7, "centre_eV": -2.42, "lower_mark_eV": -5.0, "upper_mark_eV": -0.7}}, "states_at_the_fermi_level_per_eV_per_atom": 0.26, "mean_states_per_eV_per_atom_in_ranges_from_the_fermi_level": {"−1.5 to 0 eV": 0.53, "−0.3 to 0 eV": 0.29, "0 to 0.3 eV": 0.31, "0 to 1.5 eV": 0.45}, "shares_at_the_fermi_level_percent": {"Bi 6p": 75, "Sr 4d": 8, "Ca 3d": 8, "Bi 6s": 5, "the rest": 4}, "states_at_the_fermi_level_per_eV_per_atom_of_its_element": {"Sr 4d": 0.13, "Ca 3d": 0.12, "Bi 6s": 0.019, "Bi 6p": 0.29}}, "structure": {"cell": {"a": 4.824, "b": 4.535, "c": 9.086, "beta": 105.2}, "sites": [["Sr", "1a", 0, 0, 0], ["Ca", "1b", 0.2003, 0.5, 0.4083], ["Bi", "1a", 0.3582, 0, 0.7098], ["Bi", "1a", 0.6661, 0, 0.3396], ["Bi", "1b", 0.546, 0.5, 0.0925], ["Bi", "1b", 0.8332, 0.5, 0.6808]], "relaxed_in": "r²SCAN+rVV10", "starting_structure": "a guess, made by putting other elements into another crystal's structure, and relaxing or resizing it with learned potentials"}, "ground_state": {"method": "r²SCAN+rVV10", "program": "our DFT code", "energy_above_hull_meV_per_atom": 4, "magnetic_order": "none"}, "notes_on_the_results": {"notes": ["Within 1.5 eV of the Fermi level the density of states, per eV and atom and averaged over about 0.1 eV, is highest (0.73) at −1.15 eV. Within 1.5 eV of the Fermi level it is lowest (0.25) at +0.45 eV."]}, "run_times": {"this_property": ["Our DFT code, r²SCAN+rVV10 single point with density of states, 2 runs (6 atoms, 256 k-points, 1,680-point k-mesh for the density of states): 50 to 51 s each on 16 vCPUs (AMD EPYC).", "Of these, the runs added for the analysis of the shells (methods run: r²SCAN+rVV10) used 14 vCPU-minutes.", "Of these, the runs added for the analysis of the Fermi level (methods run: r²SCAN+rVV10) used 13 vCPU-minutes.", "A calculation may also rest on runs that weren't added for it."]}}